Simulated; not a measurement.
{"material": "Cmc2₁ Al₄CO₄(110) on P6₃mc AlN(10-10)", "family": "junctions of semiconductors and insulators", "design": {"substrate": "AlN", "film": "Al4CO4", "fit": 1}, "method": "One abrupt interface between two stoichiometric slabs in vacuum, at 0 K, with the film strained to the substrate. Indices are on the axes of each space group's standard setting. Each crystal was relaxed beforehand in r²SCAN+rVV10 in VASP. The learned potential PET-MAD ranked its faces and endings, and with D3 chose the arrangement, and but for magnetic metals and some other magnets set the film's thinning and inner displacements and each slab's far face, which DFT holds as they are. r²SCAN+rVV10 in our DFT code (PAW, 480 eV, dipole correction) relaxed up to 6 Å on each side of the interface, and the same atoms of each slab alone, for up to three pairs of endings. The values are those of the pair with the highest work of separation less the cost of its two cuts, which is the potential's less what the bare slabs gain in DFT. Band edges are those of the unstrained bulk crystals in HSE06, plus any spin–orbit shift from r²SCAN in VASP, lined up by the atoms' potentials in each slab's middle, and followed to the interface along any field there.", "check_against_measurements": {"summary": "The valence offsets were compared with published measurements on 103 pairs, whatever face was measured, and the conduction offsets on 40, many of them derived from measured gaps. They were 0.91 and 0.93 eV off (root mean square). Half of the valence offsets were within 0.38 eV, but 19 missed by over 1 eV, and the worst by 3.9 eV. Sorted afterwards, those with a face that is said to be made neutral by a partly filled plane, or with a warning of a field, did no better than predicting no change, and those with a gap of over 6 eV were about 1.2 eV off. The work and the dipole are unchecked. About a fifth of the library was added after this comparison: most of its magnets, ordered alloys and semimetals, every crystal of over 24 atoms, and those with Pr, Nd or a noble gas.", "properties": {"valence offset": {"bar": "missed, with a mean error in a change of 0.92 eV, against a bar of 0.35 and 1.76 for predicting no change", "least_change_taken_as_resolved": "0.95 eV"}, "conduction offset": {"bar": "missed, with a mean error in a change of 0.70 eV, against a bar of 0.35 and 1.42 for predicting no change", "least_change_taken_as_resolved": "0.95 eV"}}}, "warnings": ["Nothing tests how far the two crystals would react in time, or whether this interface could be grown. Other faces, endings or oxygen contents can give very different values."], "substrate": {"formula": "AlN", "space_group": "P6_3mc", "lattice_lengths_A": [3.102, 3.102, 4.972], "face": "(10-10)", "cells_in_the_ending": 1, "outer_planes_before_relaxing": "AlN, AlN at 0.9 Å, AlN at 2.7 Å", "on_the_relaxed_bare_face": "each element's outermost atom lies at a depth of 0.0 Å for N and 0.2 Å for Al", "hse06_gap_eV": 5.64, "r2scan_rvv10_gap_without_spin_orbit_coupling_eV": 4.88, "spin_orbit_coupling_included": false, "bare_ionisation_energy_eV": 6.85, "bare_electron_affinity_eV": 1.21}, "film": {"formula": "Al4CO4", "space_group": "Cmc2_1", "lattice_lengths_A": [5.732, 8.5, 9.073], "face": "(110)", "cells_in_the_ending": 1, "outer_planes_before_relaxing": "O, Al₂ at 0.7 Å, O at 1.2 Å, CO₂ at 1.8 Å", "on_the_relaxed_bare_face": "each element's outermost atom lies at a depth of 0.0 Å for O, 0.8 Å for Al and 1.9 Å for C", "note": "The lattice lengths are the unstrained crystal's, and the bare levels the strained film's.", "hse06_gap_eV": 5.21, "r2scan_rvv10_gap_without_spin_orbit_coupling_eV": 4.27, "spin_orbit_coupling_included": false, "bare_ionisation_energy_eV": 7.43, "bare_electron_affinity_eV": 2.23}, "fit": "1 cell of Al₄CO₄(110) on 3 of AlN(10-10), with [1-10] along [0001], in 46.3 Å² and 156 atoms; the film is strained by +2.5% and −3.0% in the plane and +0.3% along its normal", "values": {"valence_offset_eV": 0.11, "conduction_offset_eV": -0.32, "work_of_separation_J_per_m2": 1.64, "shortest_distance_across_A": 1.83, "interface_dipole_eV": 0.69, "alignment": "between types I and II, as the two valence edges are nearly level"}, "standard_errors": {}, "definitions": {"valence_offset_eV": "The film's valence edge less the substrate's.", "conduction_offset_eV": "The film's conduction edge less the substrate's.", "work_of_separation_J_per_m2": "The energy to part the interface into two relaxed slabs, with the film still strained.", "shortest_distance_across_A": "The shortest distance between an atom of the substrate and one of the film.", "interface_dipole_eV": "How far joining raises the film's levels against the substrate's, from where a common vacuum level puts them."}, "search": ["the learned potential PET-MAD, with D3's dispersion, relaxed 32 placings, and has a work of separation of 1.71 J/m² for this one", "AlN ends, before relaxing and in one cell of its face, in AlN, AlN at 0.9 Å, AlN at 2.7 Å", "Al₄CO₄ ends, before relaxing and in one cell of its face, in O, Al₂ at 0.7 Å, O at 1.2 Å, CO₂ at 1.8 Å"], "other_endings": [], "bonding": "shortest distance across 1.83 Å (O–Al, the film's atom first); contacts within 1.17 times their covalent radii and 0.7 Å of both atoms' shortest: O–Al 4.3 per nm² at 1.83–1.96 Å, Al–N 4.3 per nm² at 1.96–2.05 Å, Al–Al 4.3 per nm² at 2.50–2.56 Å", "structure": {"cell_A": [[0.0, 4.972, 0.0], [-9.305, 0.0, 0.0], [0.0, 0.0, 51.2]], "symbols": "Al N Al N Al N Al N Al N Al N Al N Al N Al N Al N Al N Al N Al N Al N Al N Al N Al N Al N Al N Al N Al N Al N Al N Al N Al N Al N Al N Al N Al N Al N Al N Al N Al N Al N Al N Al N Al N Al N Al N Al N Al N Al N O Al Al O C O O Al Al Al Al O O C O Al Al O O Al Al O C O O Al Al Al Al O O C O Al Al O O Al Al O C O O Al Al Al Al O O C O Al Al O O Al Al O C O O Al Al Al Al O O C O Al Al O", "substrate_atoms": 84, "positions_from_the_learned_potential_A": [[-3.1, 4.84, 7.02], [-3.1, 3.09, 6.83], [-4.65, 2.5, 7.59], [-4.65, 0.6, 7.66], [-4.65, 4.95, 9.5], [-4.65, 3.06, 9.47], [-6.2, 2.49, 10.35], [-6.2, 0.59, 10.35], [-3.1, 4.96, 12.15], [-3.1, 3.07, 12.15], [-4.65, 2.48, 13.04], [-4.65, 0.58, 13.04], [-4.65, 4.96, 14.83], [-4.65, 3.07, 14.83], [-6.2, 2.48, 15.73], [-6.2, 0.58, 15.73], [-3.1, 4.96, 17.52], [-3.1, 3.07, 17.52], [-4.65, 2.48, 18.41], [-4.65, 0.58, 18.41], [-4.63, 0.01, 20.2], [-4.65, 3.08, 20.2], [-6.25, 2.49, 20.98], [-6.2, 0.6, 21.04], [-3.06, 0.04, 22.98], [-3.13, 3.12, 22.91], [-4.81, 2.53, 23.48], [-4.65, 0.66, 23.74], [-0.0, 4.84, 7.02], [-0.0, 3.09, 6.83], [-1.55, 2.5, 7.59], [-1.55, 0.6, 7.66], [-1.55, 4.95, 9.5], [-1.55, 3.06, 9.47], [-3.1, 2.49, 10.35], [-3.1, 0.59, 10.35], [-0.0, 4.96, 12.15], [-0.0, 3.07, 12.15], [-1.55, 2.48, 13.04], [-1.55, 0.58, 13.04], [-1.55, 4.96, 14.83], [-1.55, 3.07, 14.83], [-3.1, 2.48, 15.73], [-3.1, 0.58, 15.73], [-0.0, 4.96, 17.52], [-0.0, 3.07, 17.52], [-1.55, 2.48, 18.41], [-1.55, 0.58, 18.41], [-1.52, 0.0, 20.24], [-1.53, 3.06, 20.24], [-3.1, 2.48, 21.07], [-3.09, 0.59, 21.13], [-9.26, 4.92, 23.08], [-9.27, 3.01, 22.99], [-1.58, 2.38, 23.56], [-1.53, 0.62, 23.85], [-6.21, 4.84, 7.02], [-6.2, 3.09, 6.83], [-7.75, 2.5, 7.59], [-7.76, 0.6, 7.66], [-7.76, 4.95, 9.5], [-7.76, 3.06, 9.47], [-0.0, 2.49, 10.35], [-0.0, 0.59, 10.35], [-6.2, 4.96, 12.15], [-6.2, 3.07, 12.15], [-7.75, 2.48, 13.04], [-7.75, 0.58, 13.04], [-7.75, 4.96, 14.83], [-7.75, 3.07, 14.83], [-9.3, 2.48, 15.73], [-9.3, 0.58, 15.73], [-6.2, 4.96, 17.52], [-6.2, 3.07, 17.52], [-7.75, 2.48, 18.41], [-7.75, 0.58, 18.41], [-7.77, 4.96, 20.2], [-7.8, 3.07, 20.17], [-9.28, 2.46, 21.14], [-9.27, 0.56, 21.2], [-6.2, 0.02, 22.79], [-6.36, 3.11, 22.71], [-7.75, 2.3, 23.94], [-7.61, 0.42, 23.97], [-1.11, 3.9, 44.37], [-2.02, 2.73, 43.53], [-0.26, 4.93, 43.33], [-3.61, 3.09, 43.09], [-0.96, 1.5, 42.5], [-7.17, 1.46, 42.42], [-8.29, 4.0, 42.51], [-6.8, 4.85, 41.98], [-8.58, 2.33, 41.91], [-4.03, 3.21, 41.42], [-2.09, 0.85, 41.09], [-3.68, 1.58, 40.73], [-2.59, 4.1, 40.68], [-5.63, 4.11, 40.73], [-8.36, 2.54, 40.12], [-4.74, 0.54, 39.72], [-6.73, 3.07, 39.56], [-1.22, 0.83, 39.53], [-5.89, 1.61, 38.95], [-2.08, 4.35, 38.93], [-0.1, 1.93, 38.76], [-3.69, 4.95, 38.34], [-0.99, 3.31, 37.76], [-7.24, 3.34, 37.79], [-8.34, 0.9, 37.71], [-6.72, 1.63, 37.37], [-8.69, 4.22, 37.13], [-4.02, 0.09, 36.58], [-2.06, 2.67, 36.33], [-3.69, 3.41, 36.0], [-2.57, 0.96, 35.92], [-5.64, 0.99, 35.94], [-8.36, 4.35, 35.37], [-4.76, 2.39, 34.95], [-6.75, 4.94, 34.79], [-1.22, 2.69, 34.76], [-5.9, 3.48, 34.2], [-2.07, 1.23, 34.16], [-0.1, 3.79, 33.99], [-3.69, 1.84, 33.58], [-0.99, 0.21, 32.99], [-7.24, 0.23, 33.02], [-8.34, 2.76, 32.95], [-6.72, 3.49, 32.61], [-8.69, 1.11, 32.37], [-4.02, 1.95, 31.81], [-2.06, 4.54, 31.57], [-3.69, 0.3, 31.23], [-2.57, 2.82, 31.15], [-5.64, 2.85, 31.18], [-8.42, 1.25, 30.6], [-4.76, 4.24, 30.19], [-6.79, 1.87, 30.07], [-1.26, 4.57, 29.96], [-5.98, 0.36, 29.58], [-2.08, 3.11, 29.32], [-0.12, 0.68, 29.17], [-3.77, 3.55, 28.86], [-0.95, 2.09, 28.12], [-7.27, 2.12, 28.32], [-8.36, 4.62, 28.11], [-6.72, 0.42, 27.99], [-8.63, 2.97, 27.45], [-3.96, 3.81, 27.07], [-2.08, 1.29, 26.82], [-3.52, 2.2, 26.31], [-2.47, 4.63, 26.74], [-5.57, 4.85, 26.67], [-8.16, 3.05, 25.68], [-4.85, 1.21, 25.59], [-6.79, 4.19, 25.4], [-5.73, 2.68, 25.04]], "relaxed_positions_A": [[-3.1, 4.84, 7.02], [-3.1, 3.09, 6.83], [-4.65, 2.5, 7.59], [-4.65, 0.6, 7.66], [-4.65, 4.95, 9.5], [-4.65, 3.06, 9.47], [-6.2, 2.49, 10.35], [-6.2, 0.59, 10.35], [-3.1, 4.96, 12.15], [-3.1, 3.07, 12.15], [-4.65, 2.48, 13.04], [-4.65, 0.58, 13.04], [-4.65, 4.96, 14.83], [-4.65, 3.07, 14.83], [-6.2, 2.48, 15.73], [-6.2, 0.58, 15.73], [-3.1, 4.96, 17.52], [-3.1, 3.07, 17.52], [-4.65, 2.48, 18.41], [-4.65, 0.58, 18.41], [-4.63, 0.01, 20.2], [-4.65, 3.08, 20.2], [-6.25, 2.49, 21.0], [-6.2, 0.6, 21.05], [-3.07, 0.05, 22.99], [-3.14, 3.12, 22.92], [-4.82, 2.53, 23.5], [-4.65, 0.68, 23.76], [-0.0, 4.84, 7.02], [-0.0, 3.09, 6.83], [-1.55, 2.5, 7.59], [-1.55, 0.6, 7.66], [-1.55, 4.95, 9.5], [-1.55, 3.06, 9.47], [-3.1, 2.49, 10.35], [-3.1, 0.59, 10.35], [0.0, 4.96, 12.15], [0.0, 3.07, 12.15], [-1.55, 2.48, 13.04], [-1.55, 0.58, 13.04], [-1.55, 4.96, 14.83], [-1.55, 3.07, 14.83], [-3.1, 2.48, 15.73], [-3.1, 0.58, 15.73], [0.0, 4.96, 17.52], [0.0, 3.07, 17.52], [-1.55, 2.48, 18.41], [-1.55, 0.58, 18.41], [-1.52, 0.0, 20.25], [-1.53, 3.06, 20.24], [-3.1, 2.48, 21.08], [-3.1, 0.59, 21.13], [-9.26, 4.92, 23.08], [-9.26, 3.01, 22.99], [-1.57, 2.39, 23.59], [-1.52, 0.62, 23.81], [-6.21, 4.84, 7.02], [-6.2, 3.09, 6.83], [-7.75, 2.5, 7.59], [-7.76, 0.6, 7.66], [-7.76, 4.95, 9.5], [-7.76, 3.06, 9.47], [-0.0, 2.49, 10.35], [-0.0, 0.59, 10.35], [-6.2, 4.96, 12.15], [-6.2, 3.07, 12.15], [-7.75, 2.48, 13.04], [-7.75, 0.58, 13.04], [-7.75, 4.96, 14.83], [-7.75, 3.07, 14.83], [-9.3, 2.48, 15.73], [-9.3, 0.58, 15.73], [-6.2, 4.96, 17.52], [-6.2, 3.07, 17.52], [-7.75, 2.48, 18.41], [-7.75, 0.58, 18.41], [-7.77, 4.96, 20.21], [-7.8, 3.07, 20.17], [-9.27, 2.46, 21.15], [-9.27, 0.55, 21.2], [-6.2, 0.02, 22.82], [-6.36, 3.11, 22.71], [-7.73, 2.3, 23.98], [-7.62, 0.42, 23.99], [-1.12, 3.93, 44.44], [-2.03, 2.76, 43.59], [-0.28, 4.96, 43.4], [-3.63, 3.12, 43.15], [-0.98, 1.52, 42.57], [-7.18, 1.49, 42.48], [-8.3, 4.03, 42.58], [-6.82, 4.87, 42.05], [-8.6, 2.35, 41.97], [-4.05, 3.23, 41.48], [-2.1, 0.87, 41.15], [-3.7, 1.61, 40.79], [-2.6, 4.13, 40.74], [-5.64, 4.14, 40.79], [-8.37, 2.56, 40.19], [-4.75, 0.56, 39.79], [-6.74, 3.1, 39.62], [-1.23, 0.86, 39.59], [-5.9, 1.64, 39.01], [-2.09, 4.37, 38.99], [-0.11, 1.96, 38.82], [-3.7, 4.97, 38.41], [-1.01, 3.34, 37.82], [-7.25, 3.37, 37.85], [-8.35, 0.92, 37.78], [-6.73, 1.66, 37.43], [-8.7, 4.25, 37.19], [-4.04, 0.12, 36.64], [-2.08, 2.7, 36.4], [-3.7, 3.43, 36.06], [-2.59, 0.98, 35.98], [-5.65, 1.02, 36.01], [-8.38, 4.38, 35.43], [-4.77, 2.42, 35.01], [-6.76, 4.97, 34.85], [-1.24, 2.71, 34.82], [-5.91, 3.5, 34.26], [-2.09, 1.26, 34.22], [-0.12, 3.81, 34.05], [-3.7, 1.87, 33.64], [-1.01, 0.23, 33.06], [-7.25, 0.26, 33.09], [-8.35, 2.79, 33.01], [-6.73, 3.52, 32.67], [-8.7, 1.14, 32.43], [-4.04, 1.98, 31.87], [-2.08, 4.56, 31.63], [-3.7, 0.33, 31.29], [-2.59, 2.85, 31.21], [-5.65, 2.88, 31.24], [-8.42, 1.26, 30.65], [-4.78, 4.27, 30.27], [-6.8, 1.88, 30.13], [-1.28, 4.6, 30.02], [-5.98, 0.39, 29.62], [-2.09, 3.13, 29.41], [-0.13, 0.7, 29.23], [-3.77, 3.61, 28.91], [-0.98, 2.11, 28.19], [-7.29, 2.14, 28.37], [-8.38, 4.65, 28.16], [-6.75, 0.44, 28.04], [-8.66, 2.99, 27.51], [-3.99, 3.85, 27.13], [-2.15, 1.33, 26.93], [-3.57, 2.24, 26.35], [-2.54, 4.69, 26.69], [-5.6, 4.86, 26.71], [-8.21, 3.06, 25.72], [-4.87, 1.21, 25.63], [-6.83, 4.19, 25.45], [-5.81, 2.66, 25.04]], "largest_force_eV_per_A": 0.048}, "run_times": ["structure search with the learned potential PET-MAD and D3 (156 atoms): 366 s on 16 vCPUs (AMD EPYC).", "r²SCAN+rVV10 potentials and edges of a bulk crystal in our DFT code, 2 runs (4 to 18 atoms): 4 to 7 s each on 16 vCPUs (AMD EPYC).", "HSE06 band edges of a bulk crystal in our DFT code, 2 runs (4 to 18 atoms): 8 to 10 s each on 16 vCPUs (AMD EPYC, Intel Xeon).", "r²SCAN+rVV10 relaxation of a slab in our DFT code, 3 runs (72 to 156 atoms): 45 to 262 s each on 16 vCPUs (AMD EPYC, Intel Xeon).", "r²SCAN+rVV10 single point of a slab in our DFT code, 3 runs (72 to 156 atoms): 11 to 65 s each on 16 vCPUs (AMD EPYC, Intel Xeon)."]}